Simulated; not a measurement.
{"material": "Pm-3n W(110) on P2₁/m ZrS₃(001)", "family": "metals on semiconductors and insulators", "design": {"substrate": "ZrS3", "film": "W Pm-3n", "fit": 1}, "method": "One abrupt interface between two stoichiometric slabs in vacuum, at 0 K, with the film strained to the substrate. Indices are on the axes of each space group's standard setting. Each crystal was relaxed beforehand in r²SCAN+rVV10 in VASP. The learned potential PET-MAD ranked its faces and endings, and with D3 chose the arrangement, and but for magnetic metals and some other magnets set the film's thinning and inner displacements and each slab's far face, which DFT holds as they are. r²SCAN+rVV10 in our DFT code (PAW, 480 eV, dipole correction) relaxed up to 6 Å on each side of the interface, and the same atoms of each slab alone, for up to three pairs of endings. The values are those of the pair with the highest work of separation less the cost of its two cuts, which is the potential's less what the bare slabs gain in DFT. Band edges are those of the unstrained bulk crystals in HSE06, plus any spin–orbit shift from r²SCAN in VASP, lined up by the atoms' potentials in each slab's middle, and followed to the interface along any field there.", "check_against_measurements": {"summary": "The barriers were compared with published measurements on 249 pairs, whatever face was measured and with a pair's two barriers related by its measured gap, and were 0.45 eV off for electrons and 0.53 for holes (root mean square), with the largest misses on wide gaps. Their differences between two substrates under one metal beat predicting none, though for electrons only narrowly without the gaps of over 5 eV, but those between two metals on one substrate didn't: they were 0.44 eV off against 0.38, though 70% of those measured at 0.2 eV or more had the right sign. The works were compared with those of 62 pairs, mostly from liquid drops on ceramics or glass and then raised by 28% (the median by which the solid metals' calculated surface energies exceed their liquids' measured surface tensions), and were 0.76 J/m² too high on average, most of all on nitrides, SiC and diamond, and their differences were worse than predicting none (1.04 against 0.54 J/m²). The dipole is unchecked. Where two metals' barriers were calculated to differ by 0.65 eV or more, the measured difference was typically a third of that, so a ranking of metals is the calculation's, and may not hold in real contacts. The 25 electron barriers that were calculated at 0.6 eV or less, with 1.5 eV or more for holes, were 0.5 eV too low on average. About a fifth of the library was added after this comparison: most of its magnets, ordered alloys and semimetals, every crystal of over 24 atoms, and those with Pr, Nd or a noble gas. Eleven electron barriers with those metals, seven of them Cr's, were then 0.77 eV off, or 0.43 without Cr on BN, which was 2.2 eV too low. Three more were stopped unfinished.", "properties": {"electron barrier": {"bar": "missed, with an error in a change of substrate of 0.63 eV, against a bar of 0.40 and 1.31 for predicting no change", "least_change_taken_as_resolved": "0.65 eV"}, "hole barrier": {"bar": "missed, with an error in a change of substrate of 0.80 eV, against a bar of 0.40 and 1.71 for predicting no change", "least_change_taken_as_resolved": "0.8 eV"}}, "failed": {"a barrier's change between two metals on one substrate": "an error of 0.44 eV, against a bar of 0.40 and 0.38 for predicting no change", "work of separation": "an error in a change of 1.04 J/m², against a bar of 0.45 and 0.54 for predicting no change"}}, "known_limit": "Against measurements of liquid metals on crystals with a gap, this method's works of separation did worse than predicting no change. They are those of ideal, clean faces, and can be many times the measured ones, above all on diamond, SiC and nitrides.", "warnings": ["Nothing tests how far the two crystals would react in time, or whether this interface could be grown. Other faces, endings or oxygen contents can give very different values."], "caution": "Some of these results are doubtful; see the notes after them.", "substrate": {"formula": "ZrS3", "space_group": "P2_1/m", "lattice_lengths_A": [5.143, 3.637, 9.022], "face": "(001)", "cells_in_the_ending": 1, "outer_planes_before_relaxing": "S₂, Zr at 1.6 Å, S at 2.5 Å", "on_the_relaxed_bare_face": "each element's outermost atom lies at a depth of 0.0 Å for S and 1.6 Å for Zr", "hse06_gap_eV": 1.97, "r2scan_rvv10_gap_without_spin_orbit_coupling_eV": 1.43, "spin_orbit_coupling_included": true, "bare_ionisation_energy_eV": 6.61, "bare_electron_affinity_eV": 4.64}, "film": {"formula": "W", "space_group": "Pm-3n", "lattice_lengths_A": [5.037, 5.037, 5.037], "face": "(110)", "cells_in_the_ending": 1, "outer_planes_before_relaxing": "W₂, W₂ at 0.9 Å, W₂ at 1.8 Å, W₂ at 2.7 Å", "note": "The lattice lengths are the unstrained crystal's, and the bare levels the strained film's.", "bare_work_function_eV": 4.72}, "fit": "1 cell of W(110) on 2 of ZrS₃(001), with [001] along [100], in 37.4 Å² and 80 atoms; the film is strained by +2.1% and +2.1% in the plane and −1.4% along its normal", "values": {"electron_barrier_eV": -0.01, "hole_barrier_eV": 1.98, "work_of_separation_J_per_m2": 3.49, "shortest_distance_across_A": 2.36, "interface_dipole_eV": 0.09}, "standard_errors": {"electron_barrier_eV": 0.2, "hole_barrier_eV": 0.2, "interface_dipole_eV": 0.2}, "definitions": {"electron_barrier_eV": "The substrate's conduction edge less the Fermi level.", "hole_barrier_eV": "The Fermi level less the substrate's valence edge.", "work_of_separation_J_per_m2": "The energy to part the interface into two relaxed slabs, with the film still strained.", "shortest_distance_across_A": "The shortest distance between an atom of the substrate and one of the film.", "interface_dipole_eV": "How far joining raises the film's levels against the substrate's, from where a common vacuum level puts them.", "standard_errors": "Rough allowances for tied endings, a field in a slab, charge in r²SCAN's bands or a semimetal's gap on the k-mesh. They aren't statistical, and leave out the method's own error."}, "search": ["the learned potential PET-MAD, with D3's dispersion, relaxed 32 placings of 2 pairs of endings, and has a work of separation of 3.85 J/m² for this one", "ZrS₃ ends, before relaxing and in one cell of its face, in S₂, Zr at 1.6 Å, S at 2.5 Å", "W ends, before relaxing and in one cell of its face, in W₂, W₂ at 0.9 Å, W₂ at 1.8 Å, W₂ at 2.7 Å"], "other_endings": ["in the same DFT with W ending in W, W₂ at 0.9 Å, W₂ at 1.8 Å, W₂ at 2.7 Å (the cut goes through a plane of W₂, and leaves it partly filled, with W), which ranks 0.68 J/m² behind: electron barrier 0.06 eV, hole barrier 1.91 eV, dipole −0.56 eV and work of separation 2.92 J/m², with a bare work function of 4.15 eV for W and W–S nearest across (its joined cell's furthest atom, of S, moved 1.35 Å; less sure, for charge in r²SCAN's own bands, a rearranged joined cell and the start of a reaction or of mixing)"], "bonding": "shortest distance across 2.36 Å (W–S, the film's atom first); contacts within 1.17 times their covalent radii and 0.7 Å of both atoms' shortest: W–S 37.4 per nm² at 2.36–2.95 Å", "structure": {"cell_A": [[0.0, 5.143, 0.0], [-7.273, 0.0, 0.0], [0.0, 0.0, 51.2]], "symbols": "S S Zr S S Zr S S S S Zr S S Zr S S S S Zr S S Zr S S S S Zr S S Zr S S S S Zr S S Zr S S S S Zr S S Zr S S W W W W W W W W W W W W W W W W W W W W W W W W W W W W W W W W", "substrate_atoms": 48, "positions_from_the_learned_potential_A": [[-2.73, 5.06, 6.55], [-2.73, 1.98, 6.55], [-0.91, 0.95, 8.12], [-0.91, 3.52, 9.04], [-2.73, 0.94, 9.99], [-2.73, 3.52, 10.9], [-0.91, 2.47, 12.46], [-0.91, 4.54, 12.48], [-2.73, 1.09, 15.5], [-2.73, 3.15, 15.52], [-0.91, 2.11, 17.08], [-0.91, 4.68, 17.98], [-2.73, 2.11, 18.95], [-2.73, 4.68, 19.85], [-0.91, 3.64, 21.41], [-0.91, 0.56, 21.43], [-2.73, 2.25, 24.45], [-2.73, 4.31, 24.47], [-0.91, 3.27, 26.02], [-0.82, 0.72, 26.95], [-2.72, 3.29, 27.82], [-2.72, 0.69, 28.55], [-1.16, 4.72, 30.27], [-6.65, 2.18, 31.12], [-6.36, 5.06, 6.55], [-6.37, 1.98, 6.55], [-4.55, 0.95, 8.12], [-4.55, 3.52, 9.04], [-6.37, 0.94, 9.99], [-6.36, 3.52, 10.9], [-4.55, 2.47, 12.46], [-4.55, 4.54, 12.48], [-6.36, 1.09, 15.5], [-6.36, 3.15, 15.52], [-4.55, 2.11, 17.08], [-4.55, 4.68, 17.98], [-6.36, 2.11, 18.95], [-6.36, 4.68, 19.85], [-4.55, 3.64, 21.41], [-4.55, 0.56, 21.43], [-6.36, 2.25, 24.45], [-6.36, 4.31, 24.47], [-4.55, 3.27, 26.02], [-4.68, 0.68, 27.01], [-6.35, 3.25, 28.02], [-6.45, 0.71, 28.94], [-5.01, 4.78, 31.12], [-3.25, 2.2, 30.43], [-5.82, 1.55, 44.65], [-5.83, 4.12, 44.65], [-3.02, 2.84, 43.96], [-1.36, 0.27, 43.96], [-3.96, 0.27, 43.23], [-0.42, 2.84, 43.23], [-4.87, 2.84, 42.26], [-6.78, 0.27, 42.26], [-2.19, 1.56, 41.4], [-2.19, 4.13, 41.39], [-6.75, 2.84, 40.54], [-4.9, 0.27, 40.53], [-0.37, 0.27, 39.65], [-4.01, 2.85, 39.64], [-1.28, 2.85, 38.76], [-3.1, 0.27, 38.76], [-5.83, 1.56, 37.89], [-5.83, 4.13, 37.89], [-3.11, 2.85, 37.02], [-1.27, 0.27, 37.02], [-4.01, 0.27, 36.14], [-0.37, 2.84, 36.13], [-4.89, 2.84, 35.22], [-6.78, 0.26, 35.22], [-2.2, 1.56, 34.39], [-2.19, 4.13, 34.4], [-6.8, 2.83, 33.57], [-4.87, 0.29, 33.56], [-0.18, 0.35, 32.46], [-4.2, 2.94, 32.48], [-1.54, 3.02, 31.92], [-2.82, 0.43, 31.94]], "relaxed_positions_A": [[-2.73, 5.06, 6.55], [-2.73, 1.98, 6.55], [-0.91, 0.95, 8.12], [-0.91, 3.52, 9.04], [-2.73, 0.94, 9.99], [-2.73, 3.52, 10.9], [-0.91, 2.47, 12.46], [-0.91, 4.54, 12.48], [-2.73, 1.09, 15.5], [-2.73, 3.15, 15.52], [-0.91, 2.11, 17.08], [-0.91, 4.68, 17.98], [-2.73, 2.11, 18.95], [-2.73, 4.68, 19.85], [-0.91, 3.64, 21.41], [-0.91, 0.56, 21.43], [-2.73, 2.25, 24.45], [-2.73, 4.31, 24.47], [-0.91, 3.27, 26.02], [-0.82, 0.71, 26.89], [-2.71, 3.28, 27.82], [-2.69, 0.66, 28.56], [-1.17, 4.69, 30.3], [-6.61, 2.15, 31.18], [-6.36, 5.06, 6.55], [-6.37, 1.98, 6.55], [-4.55, 0.95, 8.12], [-4.55, 3.52, 9.04], [-6.37, 0.94, 9.99], [-6.36, 3.52, 10.9], [-4.55, 2.47, 12.46], [-4.55, 4.54, 12.48], [-6.36, 1.09, 15.5], [-6.36, 3.15, 15.52], [-4.55, 2.11, 17.08], [-4.55, 4.68, 17.98], [-6.36, 2.11, 18.95], [-6.36, 4.68, 19.85], [-4.55, 3.64, 21.41], [-4.55, 0.56, 21.43], [-6.36, 2.25, 24.45], [-6.36, 4.31, 24.47], [-4.55, 3.27, 26.02], [-4.67, 0.7, 26.99], [-6.36, 3.25, 28.01], [-6.5, 0.65, 28.97], [-5.03, 4.73, 31.12], [-3.31, 2.17, 30.42], [-5.85, 1.53, 44.67], [-5.86, 4.1, 44.67], [-3.05, 2.81, 43.98], [-1.39, 0.25, 43.98], [-3.99, 0.25, 43.25], [-0.45, 2.82, 43.25], [-4.91, 2.82, 42.28], [-6.81, 0.25, 42.28], [-2.22, 1.54, 41.42], [-2.23, 4.11, 41.41], [-6.79, 2.82, 40.56], [-4.94, 0.25, 40.55], [-0.4, 0.25, 39.67], [-4.04, 2.83, 39.66], [-1.31, 2.83, 38.78], [-3.14, 0.25, 38.78], [-5.86, 1.54, 37.91], [-5.86, 4.11, 37.91], [-3.14, 2.82, 37.04], [-1.31, 0.25, 37.04], [-4.04, 0.26, 36.16], [-0.41, 2.83, 36.16], [-4.91, 2.83, 35.26], [-6.81, 0.26, 35.24], [-2.22, 1.5, 34.41], [-2.23, 4.06, 34.41], [-6.81, 2.85, 33.61], [-4.91, 0.27, 33.58], [-0.26, 0.34, 32.48], [-4.23, 2.92, 32.49], [-1.54, 2.94, 31.92], [-2.88, 0.4, 31.93]], "largest_force_eV_per_A": 0.044}, "notes_on_the_results": {"warnings": ["The Fermi level has reached r²SCAN's own conduction band, whose carriers hold it back, so the barriers are less sure. The edges are read just behind the relaxed atoms.", "A negative barrier's size isn't reliable, since the edges were corrected after the charge had settled, and the k-mesh misses the band's extremum. It means that there is little or no barrier, and that the other is about the gap.", "The joined cell has rearranged, moving an atom of S in ZrS₃ by 1.8 Å, and another search could end elsewhere.", "The crystals have begun to react or mix, and the values include that. These atoms have lost at least half of their shortest bonds to their own crystal, and are bonded to the other: 4 S of ZrS₃ (from S to W)."]}, "run_times": ["structure search with the learned potential PET-MAD and D3 (80 atoms): 269 s on 16 vCPUs (AMD EPYC).", "r²SCAN+rVV10 potentials and edges of a bulk crystal in our DFT code (8 atoms): 8 s on 16 vCPUs (AMD EPYC).", "HSE06 band edges of a bulk crystal in our DFT code (8 atoms): 9 s on 16 vCPUs (AMD EPYC).", "r²SCAN+rVV10 relaxation of a slab in our DFT code, 5 runs (32 to 80 atoms): 30 to 285 s each on 16 vCPUs (AMD EPYC).", "r²SCAN+rVV10 single point of a slab in our DFT code, 5 runs (32 to 80 atoms): 27 to 318 s each on 16 vCPUs (AMD EPYC, Intel Xeon)."]}